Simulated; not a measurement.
{"formula": "Ba3Zn5Sc2O11", "space_group": "F-43m", "property": "effective masses", "method": {"name": "r²SCAN without spin–orbit coupling or phonons, as the bare bands' conductivity masses, averaged over each edge's carriers at 300 K", "program": "The DFT code and BoltzTraP2 26.3.1", "known_error": "In our tests against HSE06 with spin–orbit coupling, r²SCAN's mean masses were 8% off for the electrons of 12 semiconductors and 13% off for the holes of nine, which were mostly too light."}, "notes": ["The distance to the next band is the least at one k-point, among the states within 0.1 eV of the edge.", "The remaining notes are on the crystal's structure and ground state.", "The gap in r²SCAN is typically 20 to 30% too narrow, by our tests."], "values": {"electron_mass_mₑ": 0.47, "electron_density_of_states_mass_mₑ": 0.46, "effective_density_of_conduction_states_at_300_K_per_cm3": 7.7e+18, "conduction_bottom_at": "Γ", "distance_to_the_next_conduction_band_eV": 1.36, "hole_mass_mₑ": 2.9, "hole_density_of_states_mass_mₑ": 8.3, "effective_density_of_valence_states_at_300_K_per_cm3": 5.9e+20, "valence_top_at": "Γ", "distance_to_the_next_valence_band_eV": 0.0}, "structure": {"cell": {"a": 13.262}, "sites": [["Ba", "24f", 0.2065, 0, 0], ["Zn", "16e", 0.4163, 0.4163, 0.4163], ["Zn", "24g", 0.0804, 0.25, 0.25], ["Sc", "16e", 0.6662, 0.6662, 0.6662], ["O", "4a", 0, 0, 0], ["O", "4b", 0.5, 0.5, 0.5], ["O", "16e", 0.1578, 0.1578, 0.1578], ["O", "16e", 0.8272, 0.8272, 0.8272], ["O", "48h", 0.1656, 0.1656, 0.5055]], "relaxed_in": "r²SCAN", "starting_structure": "a guess, made by putting other elements into another crystal's structure, and relaxing or resizing it with learned potentials"}, "ground_state": {"method": "r²SCAN", "program": "dft", "energy_above_hull_meV_per_atom": 0, "magnetic_order": "none"}, "notes_on_the_results": {"notes": ["Three bands meet at the valence top, to within 5 meV."]}, "run_times": {"this_property": ["r²SCAN single point with band energies, 5 runs (42 atoms, 16 k-points): from 25 s (bands at 10 k-points) to 4.0 min (bands at 320 k-points) on 16 vCPUs (AMD EPYC), summing to 8.6 min.", "r²SCAN single point with band energies (42 atoms, 16 k-points, bands at 1 k-point): 12 s on 4 vCPUs (AMD EPYC).", "BoltzTraP2, band interpolation and Boltzmann transport (42 atoms, 7 bands, 128 irreducible k-points): 4 s on 4 vCPUs (AMD EPYC).", "Together these used 2.3 vCPU-hours."]}}